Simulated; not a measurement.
{"subject": "Diffusion of Ag along the Σ5 (310)[001] symmetric tilt boundary of Au (fcc)", "series": ["Solutes and the host's own atoms diffusing along the Σ5 (310)[001] symmetric tilt boundary of Au (fcc), in which the moving element changes", "Diffusion of Ag along grain boundaries of Au (fcc), in which the boundary changes", "Diffusion of Ag along the Σ5 (310)[001] symmetric tilt boundary of metals, in which the host changes"], "method": "Plane-wave PAW r²SCAN, at a cutoff of 420 eV, with no spin–orbit coupling, zero-point energy, tunnelling or entropy. The periodic cell has 74 sites and one defect, 7.7 Å from its images. Its size is fixed, as are the atoms at its second boundary, 12.4 Å away. The perfect crystal's cell has 108 sites, and meshes that are about as dense. A learned potential proposed the defect's forms and the hops between them, some of several atoms at once, within about 4.5 Å of the boundary. An optimiser of ours then relaxed on r²SCAN's forces the forms that might be lowest, and the forms and saddles of the lowest routes, aiming at 0.03 eV/Å, on 6 k-points and with a Gaussian smearing of 0.25 eV. Those runs had no spin. Each relaxed hop was traced from end to end, in steps that move no atom by more than about 1 Å, so a short one may have no points but its ends and its top. No frequencies were calculated. Each energy is a single point on 43 k-points, with a search for lower electronic states, extrapolated from a smearing of 0.15 eV. There the program solves a few k-points and interpolates to the rest, and the search's trials take a coarser mesh. The other methods are such single points on r²SCAN's deciding structures, on 43 k-points, scaled to their own volume of Au: PBEsol (330 eV, lengths × 0.9893) and RPBE (330 eV, lengths × 1.0183). Lengths, charges and moments are r²SCAN's. A route is a chain of hops that carries Ag on without end, at least partly along the named direction, and its migration barrier is its highest point over that defect's lowest form. A guest and its vacancy or extra atom travel together, within about half the cell's width, so routes on which they part are left out. Each activation energy counts from the lowest state in its own cell, so where the boundary binds the mover it can have a higher one than the crystal and still carry more. An activation energy adds the cost of forming that defect from the lowest state of Ag in the same cell, with the host's atoms taken from or given to the perfect crystal.", "known_errors": "In random cases without a gap, a second search, twice as hard and on another potential, changed the easiest direction's value by 0.03 eV on average (2% of the mean value), and by over 0.1 eV in 4 of 32, and the other direction's by 0.02 eV on average (1% of the mean value), and by over 0.1 eV in 3 of 32. In tests, mostly of metals' grain boundaries, a new search in a cell of about twice the area changed the easiest direction's value by 0.15 eV on average (8% of the mean value), and by over 0.1 eV in 7 of 12, and the other direction's by 0.13 eV on average (6% of the mean value), and by over 0.1 eV in 3 of 11. One ordered boundary or interface at 0 K isn't a real one, which is more disordered and has many routes.", "lab_check": "This sort missed its lab check, of activation energies in metals. Differences between guests in one metal were off by 0.41 eV, or 148% of their measured size. Differences between metals' self-diffusion were off by 0.50 eV, or 54% of their measured size. Most guests' measurements are of the triple product, which includes segregation, and were compared with the route's top over the guest in the perfect crystal. The median of three of our higher-energy boundaries stood for a polycrystal. Each was taken in its easiest direction, though a real polycrystal needs the harder ones too.", "clean_boundary": {"method": "r²SCAN", "crystal": "fcc", "sigma": 5, "disorientation_deg": 36.87, "energy_J_m2": 0.393, "excess_volume_A": 0.33, "work_of_separation_J_m2": 1.78, "roomiest_hole_radius_A": 2.22, "roomiest_hole_radius_in_the_bulk_A": 2.06, "repeat_in_coincidence_cells": 2, "found_by": "A search of 6,749 trials on interatomic potentials, ranked by the learned PET-MAD, varied the grains' slide, the boundary's number of atoms and its repeat, at the crystal's composition. r²SCAN relaxed the lowest candidates, and this is the lowest of those that ended soundly, or the simplest that ties with it. Another form lies within 3% of its energy."}, "doubts": ["Some of these results are doubtful; see the notes after them."], "in_the_perfect_crystal": [{"defect": "Ag on a site", "searched": {"PET-MAD": {"starts": 5, "forms": 1}, "r²SCAN": {"forms": 1}}, "forms": [{"form": "A", "Ag": {"neighbours_A": {"Au": [2.91, 2.91, 2.91, 2.91, 2.91, 2.91, 2.91, 2.91, 2.91, 2.92, 2.92, 2.92]}, "next_atom_beyond_those_A": 4.11, "Voronoi_volume_A3": 17.4, "from_the_nearest_Au_site_A": 0.01, "Bader_charge_e": 0.3}, "over_the_lowest_form_eV": {"r²SCAN": 0.0}}], "lowest_form_over_the_lowest_state_of_Ag_here_eV": {"r²SCAN": 0.0, "PBEsol": 0.0, "RPBE": 0.0}}, {"defect": "Ag in place of Au, with one Au vacancy", "searched": {"PET-MAD": {"starts": 20, "forms": 6, "paths": 13}, "r²SCAN": {"forms": 6, "paths": 2, "further_tops_looked_at": 3}}, "forms": [{"form": "A", "Ag": {"neighbours_A": {"Au": [2.91, 2.91, 2.91, 2.91, 2.91, 2.91, 2.91, 2.91, 2.91, 2.91, 2.92, 2.96]}, "next_atom_beyond_those_A": 4.11, "Voronoi_volume_A3": 17.5, "from_the_nearest_Au_site_A": 0.01, "Bader_charge_e": 0.3}, "emptiest_Au_site_before_it_was_emptied": {"neighbours_A": {"Au": [2.92, 2.92, 2.92, 2.92, 2.92, 2.92, 2.92, 2.92, 2.92, 2.92, 2.92, 2.92]}, "next_atom_beyond_those_A": 4.12, "Voronoi_volume_A3": 17.5}, "nearest_atom_to_that_site_now_A": 2.85, "Ag_to_that_A": 5.82, "over_the_lowest_form_eV": {"r²SCAN": 0.0}}, {"form": "B", "Ag": {"neighbours_A": {"Au": [2.85, 2.85, 2.86, 2.86, 2.89, 2.9, 2.93, 2.93, 2.93, 2.94, 2.97]}, "next_atom_beyond_those_A": 4.0, "Voronoi_volume_A3": 18.6, "from_the_nearest_Au_site_A": 0.07, "Bader_charge_e": 0.3}, "emptiest_Au_site_before_it_was_emptied": {"neighbours_A": {"Au": [2.92, 2.92, 2.92, 2.92, 2.92, 2.92, 2.92, 2.92, 2.92, 2.92, 2.92, 2.92]}, "next_atom_beyond_those_A": 4.12, "Voronoi_volume_A3": 17.5}, "nearest_atom_to_that_site_now_A": 2.83, "Ag_to_that_A": 2.84, "over_the_lowest_form_eV": {"r²SCAN": 0.05}}], "lowest_form_over_the_lowest_state_of_Ag_here_eV": {"r²SCAN": 0.42, "PBEsol": 0.61, "RPBE": 0.29}, "main_hops": [{"hop": 1, "between_forms": ["one that isn't listed", "B"], "atoms_that_move_A": [["Au", 2.77]], "Au_at_the_top": {"neighbours_A": {"Au": [2.67, 2.68, 2.68, 2.69, 3.09, 3.13, 3.15], "Ag": [3.09]}, "next_atom_beyond_those_A": 3.8, "Voronoi_volume_A3": 21.7, "Bader_charge_e": -0.02}, "top_over_the_lowest_form_eV": {"r²SCAN": 0.52}}, {"hop": 2, "between_forms": ["B", "B"], "atoms_that_move_A": [["Ag", 2.77]], "Ag_at_the_top": {"neighbours_A": {"Au": [2.69, 2.69, 2.69, 2.69, 3.1, 3.1, 3.1, 3.1]}, "next_atom_beyond_those_A": 3.8, "Voronoi_volume_A3": 21.6, "Bader_charge_e": 0.3}, "top_over_its_two_ends_eV": {"r²SCAN": [0.5, 0.5]}, "top_over_the_lowest_form_eV": {"r²SCAN": 0.56}}], "lowest_route_in_any_direction": {"hops_in_a_repeat": 5, "repeat_A": 2.91, "highest_hop": 2, "migration_barrier_eV": {"r²SCAN": 0.56, "PBEsol": 0.69, "RPBE": 0.5}}}, {"defect": "Ag as an interstitial, or on a site beside an interstitial Au atom", "not_calculated": "The learned potential put this defect's forms, and any routes that it found, over 1 eV above another's."}], "at_the_boundary": [{"defect": "Ag on a site", "searched": {"PET-MAD": {"starts": 42, "forms": 26}, "r²SCAN": {"forms": 23}}, "forms": [{"form": "A", "Ag": {"height_A": 0.84, "neighbours_A": {"Au": [2.87, 2.87, 2.89, 2.9, 2.93, 2.95, 3.06, 3.15, 3.24, 3.24, 3.25, 3.5, 3.51]}, "next_atom_beyond_those_A": 3.99, "Voronoi_volume_A3": 20.3, "from_the_nearest_Au_site_A": 0.41, "Bader_charge_e": 0.33}, "over_the_lowest_form_eV": {"r²SCAN": 0.0}}, {"form": "B", "Ag": {"height_A": 3.84, "neighbours_A": {"Au": [2.88, 2.91, 2.91, 2.92, 2.92, 2.92, 2.92, 2.92, 2.93, 2.94, 2.95, 2.95]}, "next_atom_beyond_those_A": 3.79, "Voronoi_volume_A3": 17.6, "from_the_nearest_Au_site_A": 0.04, "Bader_charge_e": 0.31}, "over_the_lowest_form_eV": {"r²SCAN": 0.01}}, {"form": "C", "Ag": {"height_A": 3.15, "neighbours_A": {"Au": [2.9, 2.9, 2.91, 2.93, 2.93, 2.96, 2.96, 2.97, 3.02, 3.03, 3.04, 3.04]}, "next_atom_beyond_those_A": 3.85, "Voronoi_volume_A3": 18.5, "from_the_nearest_Au_site_A": 0.09, "Bader_charge_e": 0.32}, "over_the_lowest_form_eV": {"r²SCAN": 0.03}}], "lowest_form_over_the_lowest_state_of_Ag_here_eV": {"r²SCAN": 0.0, "PBEsol": 0.0, "RPBE": 0.0}}, {"defect": "Ag in place of Au, with one Au vacancy", "searched": {"PET-MAD": {"starts": 292, "forms": 476, "paths": 1053}, "r²SCAN": {"forms": 51, "paths": 31, "further_tops_looked_at": 54}}, "forms": [{"form": "A", "Ag": {"height_A": 1.23, "neighbours_A": {"Au": [2.97, 2.97, 3.04, 3.04, 3.06, 3.07, 3.08, 3.14, 3.15, 3.28, 3.32, 3.53, 3.58, 3.59]}, "next_atom_beyond_those_A": 3.93, "Voronoi_volume_A3": 21.9, "from_the_nearest_Au_site_A": 0.85, "Bader_charge_e": 0.35}, "emptiest_Au_site_before_it_was_emptied": {"height_A": 0.75, "neighbours_A": {"Au": [2.73, 2.78, 2.79, 2.8, 2.8, 2.86, 2.87, 2.87, 3.02, 3.23, 3.44]}, "next_atom_beyond_those_A": 3.78, "Voronoi_volume_A3": 18.1}, "nearest_atom_to_that_site_now_A": 1.7, "Ag_to_that_A": 4.12, "host_atoms_well_off_their_sites": 2, "over_the_lowest_form_eV": {"r²SCAN": 0.0}}, {"form": "B", "Ag": {"height_A": 0.5, "neighbours_A": {"Au": [3.0, 3.01, 3.05, 3.05, 3.07, 3.07, 3.1, 3.18, 3.19, 3.31, 3.32, 3.42, 3.49, 3.5]}, "next_atom_beyond_those_A": 4.01, "Voronoi_volume_A3": 22.1, "from_the_nearest_Au_site_A": 1.02, "Bader_charge_e": 0.36}, "emptiest_Au_site_before_it_was_emptied": {"height_A": 0.21, "neighbours_A": {"Au": [2.73, 2.76, 2.78, 2.79, 2.81, 2.82, 2.82, 2.82, 3.09, 3.1]}, "next_atom_beyond_those_A": 3.82, "Voronoi_volume_A3": 17.9}, "nearest_atom_to_that_site_now_A": 1.91, "Ag_to_that_A": 1.91, "over_the_lowest_form_eV": {"r²SCAN": 0.01}}, {"form": "C", "Ag": {"height_A": 1.84, "neighbours_A": {"Au": [2.84, 2.88, 2.9, 2.9, 2.92, 2.92, 2.93, 2.97, 2.97, 2.98, 2.99, 2.99]}, "next_atom_beyond_those_A": 4.04, "Voronoi_volume_A3": 17.8, "from_the_nearest_Au_site_A": 0.08, "Bader_charge_e": 0.31}, "emptiest_Au_site_before_it_was_emptied": {"height_A": 0.21, "neighbours_A": {"Au": [2.73, 2.76, 2.78, 2.79, 2.81, 2.82, 2.82, 2.82, 3.09, 3.1]}, "next_atom_beyond_those_A": 3.82, "Voronoi_volume_A3": 17.9}, "nearest_atom_to_that_site_now_A": 1.73, "Ag_to_that_A": 3.79, "host_atoms_well_off_their_sites": 1, "over_the_lowest_form_eV": {"r²SCAN": 0.09}}, {"form": "D", "Ag": {"height_A": 1.47, "neighbours_A": {"Au": [2.84, 2.85, 2.9, 2.91, 2.92, 3.01, 3.06, 3.18, 3.2, 3.21, 3.33, 3.43]}, "next_atom_beyond_those_A": 3.64, "Voronoi_volume_A3": 20.4, "from_the_nearest_Au_site_A": 0.57, "Bader_charge_e": 0.33}, "emptiest_Au_site_before_it_was_emptied": {"height_A": 0.75, "neighbours_A": {"Au": [2.73, 2.78, 2.79, 2.8, 2.8, 2.86, 2.87, 2.87, 3.02, 3.23, 3.44]}, "next_atom_beyond_those_A": 3.78, "Voronoi_volume_A3": 18.1}, "nearest_atom_to_that_site_now_A": 2.31, "Ag_to_that_A": 2.47, "over_the_lowest_form_eV": {"r²SCAN": 0.21}}, {"form": "E", "Ag": {"height_A": 1.15, "neighbours_A": {"Au": [2.81, 2.86, 2.9, 2.93, 2.94, 2.96, 2.97, 2.98, 2.99, 2.99, 3.4]}, "next_atom_beyond_those_A": 4.08, "Voronoi_volume_A3": 20.0, "from_the_nearest_Au_site_A": 0.26, "Bader_charge_e": 0.3}, "emptiest_Au_site_before_it_was_emptied": {"height_A": 0.75, "neighbours_A": {"Au": [2.73, 2.78, 2.79, 2.8, 2.8, 2.86, 2.87, 2.87, 3.02, 3.23, 3.44]}, "next_atom_beyond_those_A": 3.78, "Voronoi_volume_A3": 18.1}, "nearest_atom_to_that_site_now_A": 2.16, "Ag_to_that_A": 2.63, "over_the_lowest_form_eV": {"r²SCAN": 0.3}}, {"form": "F", "Ag": {"height_A": 1.42, "neighbours_A": {"Au": [2.73, 2.79, 2.81, 2.82, 2.86, 2.88, 2.9, 2.96, 2.97, 3.23]}, "next_atom_beyond_those_A": 3.64, "Voronoi_volume_A3": 18.4, "from_the_nearest_Au_site_A": 0.34, "Bader_charge_e": 0.27}, "emptiest_Au_site_before_it_was_emptied": {"height_A": 0.75, "neighbours_A": {"Au": [2.73, 2.78, 2.79, 2.8, 2.8, 2.86, 2.87, 2.87, 3.02, 3.23, 3.44]}, "next_atom_beyond_those_A": 3.78, "Voronoi_volume_A3": 18.1}, "nearest_atom_to_that_site_now_A": 1.73, "Ag_to_that_A": 2.88, "host_atoms_well_off_their_sites": 2, "over_the_lowest_form_eV": {"r²SCAN": 0.32}}, {"form": "G", "Ag": {"height_A": 0.77, "neighbours_A": {"Au": [2.76, 2.78, 2.79, 2.83, 2.84, 2.85, 2.86, 2.87, 2.9, 3.01]}, "next_atom_beyond_those_A": 3.73, "Voronoi_volume_A3": 17.9, "from_the_nearest_Au_site_A": 0.43, "Bader_charge_e": 0.28}, "emptiest_Au_site_before_it_was_emptied": {"height_A": 0.74, "neighbours_A": {"Au": [2.73, 2.79, 2.79, 2.8, 2.81, 2.86, 2.86, 2.87, 3.02, 3.25]}, "next_atom_beyond_those_A": 3.45, "Voronoi_volume_A3": 18.1}, "nearest_atom_to_that_site_now_A": 2.24, "Ag_to_that_A": 3.42, "over_the_lowest_form_eV": {"r²SCAN": 0.37}}, {"form": "H", "Ag": {"height_A": 1.22, "neighbours_A": {"Au": [2.8, 2.82, 2.87, 2.87, 2.87, 2.88, 2.89, 2.93, 3.11, 3.11]}, "next_atom_beyond_those_A": 3.7, "Voronoi_volume_A3": 19.6, "from_the_nearest_Au_site_A": 0.26, "Bader_charge_e": 0.29}, "emptiest_Au_site_before_it_was_emptied": {"height_A": 0.67, "neighbours_A": {"Au": [2.8, 2.81, 2.83, 2.83, 2.84, 2.86, 2.86, 3.0, 3.09, 3.11, 3.23]}, "next_atom_beyond_those_A": 3.79, "Voronoi_volume_A3": 18.3}, "nearest_atom_to_that_site_now_A": 2.4, "Ag_to_that_A": 2.73, "host_atoms_well_off_their_sites": 2, "over_the_lowest_form_eV": {"r²SCAN": 0.49}}, {"form": "I", "Ag": {"height_A": 0.73, "neighbours_A": {"Au": [2.72, 2.72, 2.78, 2.8, 2.87, 2.89, 2.92, 2.97, 3.04, 3.13]}, "next_atom_beyond_those_A": 3.74, "Voronoi_volume_A3": 18.6, "from_the_nearest_Au_site_A": 0.28, "Bader_charge_e": 0.28}, "emptiest_Au_site_before_it_was_emptied": {"height_A": 1.44, "neighbours_A": {"Au": [2.76, 2.82, 2.84, 2.84, 2.84, 2.84, 2.86, 2.86, 2.95, 2.96]}, "next_atom_beyond_those_A": 3.44, "Voronoi_volume_A3": 17.5}, "nearest_atom_to_that_site_now_A": 2.28, "Ag_to_that_A": 3.6, "over_the_lowest_form_eV": {"r²SCAN": 0.51}}], "lowest_form_over_the_lowest_state_of_Ag_here_eV": {"r²SCAN": 0.13, "PBEsol": 0.11, "RPBE": 0.07}, "main_hops": [{"hop": 1, "between_forms": ["one that isn't listed", "I"], "atoms_that_move_A": [["Au", 1.98], ["Au", 1.43]], "Au_at_the_top": {"height_A": 1.57, "neighbours_A": {"Au": [2.74, 2.78, 2.85, 2.86, 2.87, 2.88, 2.88, 3.12, 3.44]}, "next_atom_beyond_those_A": 3.81, "Voronoi_volume_A3": 21.1, "Bader_charge_e": -0.0}, "top_over_the_lowest_form_eV": {"r²SCAN": 0.55}}, {"hop": 2, "between_forms": ["one that isn't listed", "one that isn't listed"], "atoms_that_move_A": [["Au", 2.32], ["Ag", 1.69], ["Au", 1.6], ["Au", 1.45]], "Ag_at_the_top": {"height_A": 0.76, "neighbours_A": {"Au": [2.72, 2.76, 2.81, 2.84, 2.86, 2.86, 2.94, 2.99, 3.02, 3.18]}, "next_atom_beyond_those_A": 3.93, "Voronoi_volume_A3": 18.9, "Bader_charge_e": 0.29}, "top_over_the_lowest_form_eV": {"r²SCAN": 0.56}}, {"hop": 3, "between_forms": ["A", "one that isn't listed"], "atoms_that_move_A": [["Au", 2.53], ["Ag", 1.88], ["Au", 1.7], ["Au", 1.16]], "Ag_at_the_top": {"height_A": 0.77, "neighbours_A": {"Au": [2.71, 2.74, 2.78, 2.85, 2.86, 2.9, 2.94, 3.04, 3.08, 3.17]}, "next_atom_beyond_those_A": 3.82, "Voronoi_volume_A3": 19.2, "Bader_charge_e": 0.29}, "top_over_the_lowest_form_eV": {"r²SCAN": 0.57}}, {"hop": 4, "between_forms": ["D", "I"], "atoms_that_move_A": [["Au", 2.54], ["Ag", 2.23]], "Ag_at_the_top": {"height_A": 0.78, "neighbours_A": {"Au": [2.71, 2.74, 2.78, 2.85, 2.87, 2.91, 2.96, 3.04, 3.11, 3.14]}, "next_atom_beyond_those_A": 3.8, "Voronoi_volume_A3": 19.3, "Bader_charge_e": 0.29}, "top_over_its_two_ends_eV": {"r²SCAN": [0.36, 0.05]}, "top_over_the_lowest_form_eV": {"r²SCAN": 0.57}}, {"hop": 5, "between_forms": ["F", "E"], "atoms_that_move_A": [["Au", 2.09], ["Au", 1.27], ["Au", 1.15]], "Au_at_the_top": {"height_A": 0.38, "neighbours_A": {"Au": [2.67, 2.69, 2.78, 2.8, 2.81, 3.09, 3.18, 3.31], "Ag": [2.82]}, "next_atom_beyond_those_A": 3.77, "Voronoi_volume_A3": 19.9, "Bader_charge_e": -0.07}, "top_over_its_two_ends_eV": {"r²SCAN": [0.27, 0.29]}, "top_over_the_lowest_form_eV": {"r²SCAN": 0.59}}, {"hop": 6, "between_forms": ["F", "H"], "atoms_that_move_A": [["Au", 2.27], ["Au", 1.12]], "Au_at_the_top": {"height_A": 0.64, "neighbours_A": {"Au": [2.78, 2.8, 2.81, 2.81, 2.82, 2.84, 3.0, 3.0], "Ag": [2.81]}, "next_atom_beyond_those_A": 3.58, "Voronoi_volume_A3": 19.8, "Bader_charge_e": -0.05}, "top_over_its_two_ends_eV": {"r²SCAN": [0.3, 0.13]}, "top_over_the_lowest_form_eV": {"r²SCAN": 0.62}}, {"hop": 7, "between_forms": ["E", "G"], "atoms_that_move_A": [["Au", 2.89], ["Ag", 2.75], ["Au", 1.1]], "Ag_at_the_top": {"height_A": 0.69, "neighbours_A": {"Au": [2.74, 2.79, 2.8, 2.81, 2.85, 2.87, 2.93, 3.12, 3.14, 3.32, 3.36]}, "next_atom_beyond_those_A": 3.69, "Voronoi_volume_A3": 19.8, "Bader_charge_e": 0.3}, "top_over_its_two_ends_eV": {"r²SCAN": [0.32, 0.25]}, "top_over_the_lowest_form_eV": {"r²SCAN": 0.62}}], "lowest_route_along_[001]": {"highest_hop": 4, "migration_barrier_eV": {"r²SCAN": 0.57, "PBEsol": 0.7, "RPBE": 0.48}}, "lowest_route_along_[1-30]": {"highest_hop": 7, "migration_barrier_eV": {"r²SCAN": 0.62, "PBEsol": 0.8, "RPBE": 0.53}}}, {"defect": "Ag as an interstitial, or on a site beside an interstitial Au atom", "searched": {"PET-MAD": {"starts": 292, "forms": 271, "paths": 1360}, "r²SCAN": {"forms": 51, "paths": 18, "further_tops_looked_at": 52}}, "forms": [{"form": "A", "Ag": {"height_A": 1.91, "neighbours_A": {"Au": [2.8, 2.81, 2.84, 2.85, 2.87, 2.93, 2.96, 3.0, 3.03, 3.05, 3.19, 3.33, 3.38, 3.58]}, "next_atom_beyond_those_A": 4.17, "Voronoi_volume_A3": 18.3, "from_the_nearest_Au_site_A": 0.29, "Bader_charge_e": 0.32}, "Au_atom_farthest_off_a_site": {"height_A": 2.3, "neighbours_A": {"Au": [2.68, 2.69, 2.73, 2.73, 2.77, 2.79, 2.85, 2.85, 3.14], "Ag": [3.19]}, "next_atom_beyond_those_A": 3.8, "Voronoi_volume_A3": 17.5, "from_the_nearest_Au_site_A": 1.87}, "Ag_to_that_A": 3.19, "host_atoms_well_off_their_sites": 5, "over_the_lowest_form_eV": {"r²SCAN": 0.0}}, {"form": "B", "Ag": {"height_A": 0.58, "neighbours_A": {"Au": [2.8, 2.81, 2.83, 2.85, 2.92, 2.95, 2.97, 3.04, 3.04, 3.13, 3.18, 3.34]}, "next_atom_beyond_those_A": 3.63, "Voronoi_volume_A3": 19.0, "from_the_nearest_Au_site_A": 0.27, "Bader_charge_e": 0.32}, "Au_atom_farthest_off_a_site": {"height_A": 2.33, "neighbours_A": {"Au": [2.68, 2.69, 2.71, 2.73, 2.79, 2.83, 2.86, 3.13, 3.28], "Ag": [2.8]}, "next_atom_beyond_those_A": 3.74, "Voronoi_volume_A3": 17.6, "from_the_nearest_Au_site_A": 1.84}, "Ag_to_that_A": 2.8, "host_atoms_well_off_their_sites": 5, "over_the_lowest_form_eV": {"r²SCAN": 0.05}}, {"form": "C", "Ag": {"height_A": 2.24, "neighbours_A": {"Au": [2.68, 2.75, 2.8, 2.82, 2.82, 2.84, 2.85, 2.86, 3.04, 3.05, 3.06, 3.45]}, "next_atom_beyond_those_A": 4.0, "Voronoi_volume_A3": 17.0, "from_the_nearest_Au_site_A": 0.5, "Bader_charge_e": 0.29}, "Au_atom_farthest_off_a_site": {"height_A": 0.1, "neighbours_A": {"Au": [2.73, 2.78, 2.84, 2.88, 2.94, 2.95, 2.97, 2.97, 3.02, 3.02, 3.02], "Ag": [2.85]}, "next_atom_beyond_those_A": 4.01, "Voronoi_volume_A3": 17.4, "from_the_nearest_Au_site_A": 1.54}, "Ag_to_that_A": 2.85, "host_atoms_well_off_their_sites": 5, "over_the_lowest_form_eV": {"r²SCAN": 0.08}}, {"form": "D", "Ag": {"height_A": 1.04, "neighbours_A": {"Au": [2.67, 2.68, 2.68, 2.71, 2.83, 2.84, 2.89, 2.95, 2.95, 3.05]}, "next_atom_beyond_those_A": 3.52, "Voronoi_volume_A3": 17.1, "from_the_nearest_Au_site_A": 1.21, "Bader_charge_e": 0.27}, "Au_atom_farthest_off_a_site": {"height_A": 0.27, "neighbours_A": {"Au": [2.67, 2.76, 2.79, 2.83, 2.83, 2.87, 2.87, 3.01, 3.14], "Ag": [2.68]}, "next_atom_beyond_those_A": 3.69, "Voronoi_volume_A3": 17.9, "from_the_nearest_Au_site_A": 1.78}, "Ag_to_that_A": 2.68, "host_atoms_well_off_their_sites": 4, "over_the_lowest_form_eV": {"r²SCAN": 0.26}}, {"form": "E", "Ag": {"height_A": 1.09, "neighbours_A": {"Au": [2.64, 2.64, 2.73, 2.74, 2.74, 2.77, 2.94, 3.04, 3.04, 3.19]}, "next_atom_beyond_those_A": 3.79, "Voronoi_volume_A3": 17.9, "from_the_nearest_Au_site_A": 0.69, "Bader_charge_e": 0.27}, "Au_atom_farthest_off_a_site": {"height_A": 0.48, "neighbours_A": {"Au": [2.64, 2.69, 2.72, 2.73, 2.76, 2.77, 3.03, 3.04], "Ag": [2.64]}, "next_atom_beyond_those_A": 3.42, "Voronoi_volume_A3": 17.1, "from_the_nearest_Au_site_A": 1.92}, "Ag_to_that_A": 2.64, "host_atoms_well_off_their_sites": 2, "over_the_lowest_form_eV": {"r²SCAN": 0.31}}], "lowest_form_over_the_lowest_state_of_Ag_here_eV": {"r²SCAN": 0.71, "PBEsol": 0.92, "RPBE": 0.61}, "main_hops": [{"hop": 1, "between_forms": ["one that isn't listed", "one that isn't listed"], "atoms_that_move_A": [["Au", 1.85], ["Au", 1.6], ["Au", 1.56], ["Au", 1.22], ["Au", 1.12], ["Au", 0.97], ["Ag", 0.85]], "Ag_at_the_top": {"height_A": 0.01, "neighbours_A": {"Au": [2.63, 2.63, 2.65, 2.68, 2.71, 2.72, 2.82, 2.82, 3.07]}, "next_atom_beyond_those_A": 3.36, "Voronoi_volume_A3": 16.5, "Bader_charge_e": 0.25}, "top_over_the_lowest_form_eV": {"r²SCAN": 0.45}}, {"hop": 2, "between_forms": ["one that isn't listed", "one that isn't listed"], "atoms_that_move_A": [["Au", 1.32], ["Au", 1.19], ["Au", 1.18], ["Au", 1.14], ["Ag", 1.08]], "Ag_at_the_top": {"height_A": 0.02, "neighbours_A": {"Au": [2.63, 2.63, 2.65, 2.68, 2.71, 2.73, 2.81, 2.82, 3.07]}, "next_atom_beyond_those_A": 3.37, "Voronoi_volume_A3": 16.5, "Bader_charge_e": 0.25}, "top_over_the_lowest_form_eV": {"r²SCAN": 0.45}}, {"hop": 3, "between_forms": ["D", "E"], "atoms_that_move_A": [["Au", 1.52], ["Ag", 1.21], ["Au", 1.09]], "Ag_at_the_top": {"height_A": 1.23, "neighbours_A": {"Au": [2.63, 2.63, 2.64, 2.73, 2.74, 2.75, 2.75, 2.85, 2.85]}, "next_atom_beyond_those_A": 3.47, "Voronoi_volume_A3": 16.0, "Bader_charge_e": 0.23}, "top_over_its_two_ends_eV": {"r²SCAN": [0.2, 0.16]}, "top_over_the_lowest_form_eV": {"r²SCAN": 0.46}}, {"hop": 4, "between_forms": ["one that isn't listed", "one that isn't listed"], "atoms_that_move_A": [["Ag", 2.04], ["Au", 1.44], ["Au", 1.41], ["Au", 1.37], ["Au", 1.02], ["Au", 0.93], ["Au", 0.87], ["Au", 0.81]], "Ag_at_the_top": {"height_A": 0.36, "neighbours_A": {"Au": [2.58, 2.58, 2.69, 2.69, 2.72, 2.73, 2.92, 2.99, 3.12, 3.32]}, "next_atom_beyond_those_A": 3.71, "Voronoi_volume_A3": 16.9, "Bader_charge_e": 0.26}, "top_over_the_lowest_form_eV": {"r²SCAN": 0.48}}], "lowest_route_along_[001]": {"highest_hop": 4, "migration_barrier_eV": {"r²SCAN": 0.48, "PBEsol": 0.44, "RPBE": 0.47}}, "lowest_route_along_[1-30]": {"highest_hop": 4, "migration_barrier_eV": {"r²SCAN": 0.48, "PBEsol": 0.44, "RPBE": 0.47}}}], "result": {"in the perfect crystal": {"carried_in_r²SCAN_by": "Ag in place of Au, with one Au vacancy", "activation_energy_eV": {"r²SCAN": 0.98, "PBEsol": 1.3, "RPBE": 0.79}}, "along [001]": {"carried_in_r²SCAN_by": "Ag in place of Au, with one Au vacancy", "activation_energy_eV": {"r²SCAN": 0.7, "PBEsol": 0.82, "RPBE": 0.55}}, "along [1-30]": {"carried_in_r²SCAN_by": "Ag in place of Au, with one Au vacancy", "activation_energy_eV": {"r²SCAN": 0.75, "PBEsol": 0.91, "RPBE": 0.59}}, "segregation_energy_eV_negative_if_bound": {"r²SCAN": -0.03, "PBEsol": -0.02, "RPBE": -0.05}, "easiest_top_over_the_lowest_state_in_the_perfect_crystal_eV": {"r²SCAN": 0.67, "PBEsol": 0.8, "RPBE": 0.5}, "easiest_direction_less_the_perfect_crystal_eV": {"r²SCAN": -0.28, "PBEsol": -0.48, "RPBE": -0.24}, "agreement": "The methods agree on the sign. In r²SCAN, PBEsol and RPBE the activation energy is lower along the boundary. They span 0.24 eV, or 50% of the largest.", "with_the_segregation_energy_counted": {"about": "That difference plus the segregation energy is the change in the activation energy of the flux of Ag, while it's dilute and in equilibrium with the perfect crystal. A strongly bound one soon fills its sites, and then gains less.", "easiest_direction_less_the_perfect_crystal_eV": {"r²SCAN": -0.31, "PBEsol": -0.5, "RPBE": -0.29}, "agreement": "The methods agree on the sign. In r²SCAN, PBEsol and RPBE that flux has a lower activation energy along the boundary. They span 0.21 eV, or 42% of the largest."}, "log10_rates": {"about": "The common logarithm of (kT/h) exp(−E/kT), per second, with that activation energy as E. The prefactor is assumed, and entropies and correlation are left out, so it may be off by a few powers of ten.", "at_100_C": {"easiest direction": {"r²SCAN": 3.4, "PBEsol": 1.8, "RPBE": 5.5, "spread": 3.7}, "perfect crystal": {"r²SCAN": -0.3, "PBEsol": -4.7, "RPBE": 2.2, "spread": 6.9}}, "at_400_C": {"easiest direction": {"r²SCAN": 7.9, "PBEsol": 7.0, "RPBE": 9.0, "spread": 2.0}, "perfect crystal": {"r²SCAN": 5.8, "PBEsol": 3.4, "RPBE": 7.2, "spread": 3.8}}}}, "structures": {"of": "Ag in place of Au, with one Au vacancy, at the boundary, relaxed in r²SCAN", "cell_A": [[4.1245, 6.5214, 0.0], [-4.1245, 6.5214, 0.0], [0.0, 0.0, 24.7819]], "boundary_at_z_A": 12.39, "symbols": "Au Au Au Au Au Au Au Au Au Au Au Au Au Au Au Au Au Au Au Au Au Au Au Au Au Au Au Au Au Au Au Au Au Au Au Au Au Au Au Au Au Au Au Au Au Au Au Au Au Au Au Au Au Au Au Au Au Au Au Au Au Au Au Au Au Au Au Au Au Au Au Au Ag", "lowest_form_A": [[1.03, 4.71, 0.21], [-3.1, 6.75, 0.44], [-1.19, 8.83, 0.66], [-0.87, 2.31, 0.67], [1.03, 7.2, 1.32], [3.19, 5.26, 1.93], [-1.13, 5.27, 1.93], [3.11, 7.11, 22.86], [-1.05, 7.11, 22.86], [1.03, 2.49, 23.34], [1.03, 8.75, 23.65], [-0.49, 11.14, 24.03], [-1.59, 4.63, 24.04], [1.03, 9.79, 2.46], [1.03, 3.22, 2.61], [-1.04, 7.82, 3.28], [3.11, 7.82, 3.28], [-3.1, 5.89, 3.86], [1.03, 5.88, 3.9], [-1.06, 3.93, 4.54], [-1.01, 10.46, 4.54], [1.03, 8.52, 5.24], [1.03, 2.0, 5.2], [-1.02, 6.57, 5.87], [3.08, 6.57, 5.87], [1.03, 4.61, 6.52], [1.03, 11.12, 6.52], [-1.02, 2.69, 7.21], [-1.04, 9.21, 7.21], [-3.1, 7.23, 7.79], [1.03, 7.22, 7.94], [3.11, 5.34, 8.46], [-1.05, 5.33, 8.46], [1.03, 9.84, 9.21], [3.2, 7.88, 9.73], [-1.14, 7.87, 9.74], [-3.11, 6.47, 11.35], [-0.97, 10.79, 10.97], [-1.1, 4.28, 10.97], [1.03, 3.47, 9.25], [3.09, 8.36, 12.38], [-1.05, 8.35, 12.38], [3.08, 5.76, 13.44], [1.02, 3.87, 12.82], [1.02, 10.32, 12.91], [-1.04, 5.76, 13.44], [-3.1, 7.7, 14.24], [1.02, 7.68, 14.2], [-1.03, 3.2, 14.88], [-1.05, 9.73, 14.88], [1.02, 5.14, 15.49], [-3.1, 5.14, 15.54], [3.08, 7.1, 16.16], [-1.04, 7.1, 16.16], [1.02, 9.07, 16.83], [1.02, 2.54, 16.85], [-1.02, 4.52, 17.49], [-1.05, 11.04, 17.49], [1.03, 6.5, 18.14], [-3.1, 6.48, 18.17], [-1.02, 8.45, 18.82], [-1.05, 1.93, 18.82], [1.03, 10.37, 19.44], [1.03, 3.89, 19.49], [3.02, 5.85, 20.11], [-0.97, 5.85, 20.11], [-3.1, 7.87, 20.73], [1.03, 7.82, 20.88], [-1.0, 9.77, 21.53], [-1.06, 3.25, 21.53], [-3.1, 5.3, 21.85], [1.03, 5.22, 22.2], [1.03, 6.44, 11.16]], "top_of_the_easiest_route_A": [[1.03, 4.71, 0.21], [-3.1, 6.75, 0.44], [-1.19, 8.83, 0.66], [-0.87, 2.31, 0.67], [1.03, 7.2, 1.32], [3.19, 5.26, 1.93], [-1.13, 5.27, 1.93], [3.11, 7.11, 22.86], [-1.05, 7.11, 22.86], [1.03, 2.49, 23.34], [1.03, 8.75, 23.65], [-0.49, 11.14, 24.03], [-1.59, 4.63, 24.04], [1.03, 9.78, 2.45], [1.03, 3.19, 2.6], [-1.05, 7.77, 3.27], [3.11, 7.77, 3.27], [-3.1, 5.81, 3.88], [1.03, 5.81, 3.88], [-1.06, 3.85, 4.5], [-1.01, 10.37, 4.53], [1.01, 8.41, 5.21], [1.04, 1.88, 5.19], [-1.04, 6.41, 5.83], [3.09, 6.45, 5.86], [1.03, 4.46, 6.48], [1.03, 10.99, 6.55], [-1.03, 2.56, 7.08], [-1.04, 9.02, 7.2], [-3.01, 7.04, 7.83], [0.94, 7.06, 7.8], [3.06, 5.02, 8.4], [-1.02, 5.11, 8.5], [1.02, 3.13, 9.24], [1.02, 9.72, 9.24], [3.09, 7.63, 9.44], [-1.05, 7.71, 9.87], [1.17, 5.69, 10.48], [0.16, 11.93, 10.86], [-1.15, 4.22, 11.12], [1.58, 8.2, 11.62], [-1.03, 8.78, 12.4], [3.09, 6.25, 13.28], [1.06, 4.19, 12.88], [1.04, 10.64, 13.09], [-1.02, 6.08, 13.44], [-3.06, 8.0, 14.3], [1.04, 8.0, 14.31], [-0.97, 3.44, 14.86], [-1.06, 10.05, 14.92], [1.04, 5.42, 15.49], [-3.07, 5.43, 15.56], [3.11, 7.33, 16.16], [-1.01, 7.33, 16.23], [1.04, 9.3, 16.85], [1.04, 2.77, 16.89], [-1.0, 4.71, 17.52], [-1.04, 11.24, 17.52], [1.05, 6.67, 18.16], [-3.09, 6.65, 18.17], [-1.01, 8.6, 18.85], [-1.04, 2.08, 18.84], [1.04, 10.5, 19.44], [1.04, 4.02, 19.52], [3.04, 5.97, 20.12], [-0.96, 5.97, 20.13], [-3.09, 7.95, 20.73], [1.04, 7.91, 20.88], [-1.0, 9.82, 21.54], [-1.06, 3.31, 21.55], [-3.09, 5.36, 21.86], [1.03, 5.25, 22.21], [-3.62, 8.15, 11.61]]}, "notes_on_the_results": {"doubts": ["For Ag in place of Au, with one Au vacancy, at the boundary: its highest hop along [1-30] moves 3 atoms at once, by 6.7 Å in all, in a cell only 7.7 Å wide, so its barrier may depend on that width.", "For Ag as an interstitial, or on a site beside an interstitial Au atom, at the boundary: its highest hop along [001] moves 8 atoms at once, by 9.9 Å in all, in a cell only 7.7 Å wide, so its barrier may depend on that width.", "For Ag as an interstitial, or on a site beside an interstitial Au atom, at the boundary: its highest hop along [1-30] moves 8 atoms at once, by 9.9 Å in all, in a cell only 7.7 Å wide, so its barrier may depend on that width."]}, "run_times": ["search for forms and paths on the learned potential PET-MAD, 38 runs (73 to 109 atoms): 2 to 2,399 s each on 8 vCPUs (AMD EPYC, Intel Xeon).", "search for forms and paths on the learned potential PET-MAD, 2 runs (73 to 75 atoms): 2,066 to 3,007 s each on 16 vCPUs (Intel Xeon).", "r²SCAN relaxations of forms, paths and saddles in the DFT code, 178 runs (73 to 108 atoms): 60 to 4,549 s each on 8 vCPUs (AMD EPYC, Intel Xeon).", "r²SCAN single point, with a search for lower electronic states, in the DFT code, 29 runs (73 to 75 atoms): 402 to 2,548 s each on 8 vCPUs (AMD EPYC, Intel Xeon).", "PBEsol stresses of the perfect crystal, for its lattice, in the DFT code (1 atoms): 5 s on 16 vCPUs (AMD EPYC).", "PBEsol single point, with a search for lower electronic states, in the DFT code, 13 runs (73 to 75 atoms): 199 to 512 s each on 8 vCPUs (AMD EPYC, Intel Xeon).", "RPBE stresses of the perfect crystal, for its lattice, in the DFT code (1 atoms): 8 s on 16 vCPUs (AMD EPYC).", "RPBE single point, with a search for lower electronic states, in the DFT code, 13 runs (73 to 75 atoms): 210 to 1,270 s each on 8 vCPUs (AMD EPYC, Intel Xeon).", "r²SCAN single point, with a search for lower electronic states, in the DFT code, 6 runs (107 to 108 atoms): 30 to 38 s each on one H200.", "PBEsol single point, with a search for lower electronic states, in the DFT code, 6 runs (107 to 108 atoms): 17 to 26 s each on one H200.", "RPBE single point, with a search for lower electronic states, in the DFT code, 6 runs (107 to 108 atoms): 11 to 16 s each on one H200."]}